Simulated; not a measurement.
{"series": "Adsorption of the chlorosilanes on amorphous SiO₂ with 4.1 Si–CH₃ per nm², beyond DFT", "what_changes": "the number of Cl", "about": "These values are gathered from the members' own records, and the series may have further members that aren't given here. A pair of members is compared in the methods that have both. The methods disagree on it if two put it in opposite orders, each by more than any stated margin, and it's otherwise too close to tell if one is within that margin. Signs are counted likewise. A percentage is null where the mean size is within the margin. Agreement between methods doesn't show that they're right.", "quantities": [{"quantity": "adsorption energy, in eV", "methods_and_checks": ["Plane-wave PAW DFT, with one adsorbate in a periodic slab's cell. A learned potential proposed the poses, r²SCAN+rVV10 relaxed the best, and the other functionals took its lowest structure, which they relaxed again on metals and left as it was elsewhere, so another form may be lower in them. Each value is for the lowest structure found in which the adsorbate stays whole, counted from the clean slab and the free adsorbate, and is negative for binding. A member that reacted in every start, or in effect in its lowest structure, is missing. Reactions weren't searched for and no barrier was calculated, so a member with no remark on a lower product may be only metastable too. Members can also differ in their cell, as each one's coverage shows, and unlike surfaces in their slab's thickness and in how fully they're ended. The methods beyond DFT are single points on r²SCAN+rVV10's structures. The RPA takes the whole slab and PBEsol's orbitals, and rSE adds renormalised single excitations. A CCSD(T)-corrected value is RPA+rSE's on the slab, or failing that r²SCAN+rVV10's, plus CCSD(T)'s difference from it on a capped cluster."], "members": [{"member": "SiH4", "note": "0.7 per nm²; no bond to the surface, reaching below the outermost atoms; in r²SCAN+rVV10 its class is unchecked against measurements; in CCSD(T) its class is unchecked against measurements", "CCSD(T)-corrected": -0.26, "RPA+rSE": -0.27, "RPA": -0.2, "r²SCAN+rVV10": -0.28, "rev-vdW-DF2": -0.3, "RPBE-D3": -0.31, "HSE06-D3": -0.4, "ωB97M-V": -0.34}, {"member": "SiCl4", "note": "0.7 per nm²; no bond to the surface, reaching below the outermost atoms; the search also met a lower product of a reaction, at -1.76 eV in r²SCAN+rVV10; in r²SCAN+rVV10 its class is unchecked against measurements; in CCSD(T) its class is unchecked against measurements", "CCSD(T)-corrected": -0.39, "RPA+rSE": -0.39, "RPA": -0.31, "r²SCAN+rVV10": -0.4, "rev-vdW-DF2": -0.38, "RPBE-D3": -0.43, "HSE06-D3": -0.55, "ωB97M-V": -0.46}], "agreement": {"margin": 0.05, "all methods": {"on_each_member's_sign": {"agree": 2, "disagree": 0}, "on_each_pair's_order": {"agree": 1, "disagree": 0}}, "RPA+rSE against CCSD(T)-corrected": {"on_each_member's_sign": {"agree": 2, "disagree": 0}, "on_each_pair's_order": {"agree": 1, "disagree": 0}, "mean_difference": -0.005, "mean_absolute_difference_as_percent_of_the_mean_size": 1.5, "mean_absolute_difference_in_changes_between_members_as_percent_of_their_mean_size": 7.7}, "RPA against CCSD(T)-corrected": {"on_each_member's_sign": {"agree": 2, "disagree": 0}, "on_each_pair's_order": {"agree": 1, "disagree": 0}, "mean_difference": 0.07, "mean_absolute_difference_as_percent_of_the_mean_size": 21.5, "mean_absolute_difference_in_changes_between_members_as_percent_of_their_mean_size": 15.4}, "r²SCAN+rVV10 against CCSD(T)-corrected": {"on_each_member's_sign": {"agree": 2, "disagree": 0}, "on_each_pair's_order": {"agree": 1, "disagree": 0}, "mean_difference": -0.015, "mean_absolute_difference_as_percent_of_the_mean_size": 4.6, "mean_absolute_difference_in_changes_between_members_as_percent_of_their_mean_size": 7.7}, "rev-vdW-DF2 against CCSD(T)-corrected": {"on_each_member's_sign": {"agree": 2, "disagree": 0}, "on_each_pair's_order": {"agree": 1, "disagree": 0}, "mean_difference": -0.015, "mean_absolute_difference_as_percent_of_the_mean_size": 7.7, "mean_absolute_difference_in_changes_between_members_as_percent_of_their_mean_size": 38.5}, "RPBE-D3 against CCSD(T)-corrected": {"on_each_member's_sign": {"agree": 2, "disagree": 0}, "on_each_pair's_order": {"agree": 1, "disagree": 0}, "mean_difference": -0.045, "mean_absolute_difference_as_percent_of_the_mean_size": 13.8, "mean_absolute_difference_in_changes_between_members_as_percent_of_their_mean_size": 7.7}, "HSE06-D3 against CCSD(T)-corrected": {"on_each_member's_sign": {"agree": 2, "disagree": 0}, "on_each_pair's_order": {"agree": 1, "disagree": 0}, "mean_difference": -0.15, "mean_absolute_difference_as_percent_of_the_mean_size": 46.2, "mean_absolute_difference_in_changes_between_members_as_percent_of_their_mean_size": 15.4}, "ωB97M-V against CCSD(T)-corrected": {"on_each_member's_sign": {"agree": 2, "disagree": 0}, "on_each_pair's_order": {"agree": 1, "disagree": 0}, "mean_difference": -0.075, "mean_absolute_difference_as_percent_of_the_mean_size": 23.1, "mean_absolute_difference_in_changes_between_members_as_percent_of_their_mean_size": 7.7}}}]}